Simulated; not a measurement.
{"formula": "NiPd3Sb12", "space_group": "R-3", "property": "orbital make-up of the electronic states", "method": {"name": "r²SCAN+rVV10, with Löwdin's projections of the states", "program": "our DFT code", "known_error": "In our tests on 61 crystals, our DFT code and VASP agreed within 0.05 eV on a centre and 1 point on a share nine times in ten, but another choice of orbitals often changes a share by 10 to 60% of itself, and typically moves a centre by 0.1 eV, or by 0.3 for an early metal's d and 0.7 for a metal's p."}, "notes": ["Our DFT code projects the states on free atoms' orbitals, made orthogonal by Löwdin's method, and our own script averages over energy, so counts and shares are approximate.", "A shell's centre is the mean energy of the middle 80% of its filled states, over all its element's atoms, and its marks are the means around their 10% and 90% points. Its count includes its share of the bonds, so a formally empty shell has one too.", "Energies are from the Fermi level, and states are counted down to −12 eV, or −17 for Sb 5s and Sb 5p. A shell may have gaps between its marks, so its centre is a mean and needn't be a level. Weight in a distant band can pull a mark far out, and the centre too.", "Densities of states are of both spins, and are converged to about 5%, except beside narrow peaks and in dips. Those at the Fermi level are averaged over about 0.1 eV, so beside a steep edge they take in its tail.", "The rest of the states lies in shells that aren't named, such as most elements' outer s, or in no orbital, as between the atoms. Most metals' empty p shells aren't projected on, so their neighbours' counts and shares take in part of that weight.", "These states are calculated without spin–orbit coupling, which would split Sb 5p."], "structure": {"cell": {"a": 13.256, "c": 8.141}, "sites": [["Ni", "3a", 0, 0, 0], ["Pd", "9e", 0.5, 0, 0], ["Sb", "18f", 0.0112, 0.1717, 0.8361], ["Sb", "18f", 0.0511, 0.6019, 0.2954]], "relaxed_in": "r²SCAN+rVV10", "starting_structure": "a guess, made by putting other elements into another crystal's structure, and relaxing or resizing it with learned potentials"}, "values": {"filled_shells": {"Ni 3d": {"electrons_per_atom": 8.9, "centre_eV": -2.65, "lower_mark_eV": -3.8, "upper_mark_eV": -1.5}, "Pd 4d": {"electrons_per_atom": 9.2, "centre_eV": -4.2, "lower_mark_eV": -5.7, "upper_mark_eV": -2.8}, "Sb 5s": {"electrons_per_atom": 1.7, "centre_eV": -9.65, "lower_mark_eV": -12.0, "upper_mark_eV": -4.3}, "Sb 5p": {"electrons_per_atom": 3.2, "centre_eV": -3.58, "lower_mark_eV": -7.5, "upper_mark_eV": -1.3}}, "states_at_the_fermi_level_per_eV_per_atom": 0.56, "mean_states_per_eV_per_atom_in_ranges_from_the_fermi_level": {"−1.5 to 0 eV": 0.29, "−0.3 to 0 eV": 0.38, "0 to 0.3 eV": 0.62, "0 to 1.5 eV": 0.48}, "shares_at_the_fermi_level_percent": {"Sb 5p": 58, "Sb 5s": 14, "Pd 4d": 13, "Ni 3d": 9, "the rest": 5}, "states_at_the_fermi_level_per_eV_per_atom_of_its_element": {"Ni 3d": 0.81, "Pd 4d": 0.4, "Sb 5s": 0.11, "Sb 5p": 0.43}}, "ground_state": {"method": "r²SCAN+rVV10", "program": "our DFT code", "energy_above_hull_meV_per_atom": 33, "magnetic_order": "none"}, "notes_on_the_results": {"notes": ["Within 1.5 eV of the Fermi level the density of states, per eV and atom and averaged over about 0.1 eV, is highest (0.64) at +0.10 eV. Within 1.5 eV of the Fermi level it is lowest (0.042) at −0.80 eV."]}, "run_times": {"this_property": ["Our DFT code, r²SCAN+rVV10 single point with density of states (16 atoms, 6×6×6 k-mesh, 10×10×10 k-mesh for the density of states): 59 s on 16 vCPUs (AMD EPYC)."]}}